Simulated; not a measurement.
{"property": "how strain changes a point defect's energies", "host": "zinc-blende CdTe", "formula": "CdTe", "defect": "As on a site of Te paired with a vacancy of Te", "symbol": "As_Te–v_Te", "method": "Plane-wave PAW DFT, in a supercell of 256 sites with one k-point away from Γ, Gaussian smearing of 0.01 eV and no symmetry, at 0 K and without vibrations, dispersion or spin–orbit coupling. Each charge starts from its own lowest site, structure and spin, which a search of many sites, rebonded shapes and random moves had found in r²SCAN and HSE06, without strain and with an older build. Other low shapes or spins were tried again here, and any that came lower was taken. HSE06 relaxed the atoms to 0.005 eV/Å without strain, and to 0.01 at each strain of the series. DD-r²SCAN and r²SCAN each moved the atoms again, without strain. Each method has its own lattice and elastic constants, and its cutoff's middle is 390 eV in HSE06, 450 eV in DD-r²SCAN and 450 eV in r²SCAN. DD-r²SCAN is a dielectric-dependent global hybrid on r²SCAN, whose 13.3% of exact exchange is the inverse of r²SCAN's optical permittivity. Each relaxed cell was searched for lower electronic states. A strained one starts from the unstrained structure and magnetic order, so another form may come lower under strain. Dipoles come from the stress less the perfect supercell's, averaged over the defect's own symmetry. Charged formation energies have Kumagai and Oba's correction, with r²SCAN's static permittivity and its slope in the strain. Their dipoles take the band edge's own slope, in place of the program's estimated offset.", "known_error": "Against measurements, and as a share of their mean size, HSE06 missed the volumes of 12 dopants in Si, Ge, GaAs and diamond by 20% on average, the pressure shifts of 16 levels in Si, Ge, GaAs and InP by 19%, and the traceless dipoles of 6 defects in Si and diamond by 26%, with every clear sign right. Most of those levels' shifts are largely the band's own. No other host was checked, and so no oxide or nitride.", "definitions": "Strain and stress are positive in tension. The conventional cell's a lies along x and its b in the plane of x and y, and tensors are listed as xx, yy, zz, yz, xz and xy. The elastic dipole is minus the formation energy's slope in the strain, with the atoms' chemical potentials fixed. The relaxation volume is that energy's slope in the pressure, where 1 Å³ is 6.24 meV/GPa. It's the crystal's change of volume at a fixed number of sites. An atom's listed neighbours are only its nearest, and may leave out bonds that are over about a tenth longer. So these volumes and the series leave out the new site that a vacancy's atom may take elsewhere, which its formation volume and enthalpy would include. A charged defect's values depend on where its electrons go, and have the Fermi level tied to the valence band's top unless they name the conduction band. Where a strain splits either edge, dipoles and slopes take its mean, while the series takes the highest valence state and the lowest conduction one. Under biaxial strain the crystal is a film on the named plane with a free face, and under uniaxial stress a bar along the named direction with free sides, both by linear elasticity. Slopes are for the printed orientation under each equivalent plane or direction. The series takes at each sign the one that lowers the energy most, as if the defect could turn.", "notes": ["By the search it can also take the charge -1, at which it wasn't strained."], "host_crystal": {"space_group": "F-43m", "a_b_c_Å": {"HSE06": [6.564, 6.564, 6.564], "DD-r²SCAN": [6.542, 6.542, 6.542], "r²SCAN": [6.557, 6.557, 6.557]}, "volume_per_atom_Å3": {"HSE06": 35.35, "DD-r²SCAN": 34.99, "r²SCAN": 35.25}, "bulk_modulus_GPa": {"HSE06": 40, "DD-r²SCAN": 42, "r²SCAN": 40}, "elastic_constants_in_HSE06_GPa": {"C11": 52, "C12": 33, "C44": 20}, "band_gap_eV": {"HSE06": 1.5, "DD-r²SCAN": 1.83, "r²SCAN": 1.17}, "gap_under_pressure_meV_per_GPa": {"HSE06": 86.0, "DD-r²SCAN": 83.7, "r²SCAN": 79.7}, "dipole_to_add_per_unit_charge_for_the_conduction_band_in_HSE06_eV": [3.4, 3.4, 3.4, 0.0, 0.0, 0.0]}, "states": [{"charge": 1, "net_spin_μB": 0, "structure_in_HSE06": {"point_group_within_0.04_Å": "m", "in_words": "One As has 4 Cd at 2.54 to 2.61 Å, and lies on a site of Te, which in the perfect crystal has 4 neighbours at a mean 2.84 Å. A site of Te, which in the perfect crystal has 4 neighbours at a mean 2.84 Å, is empty, with 4 Cd at 3.55 to 3.57 Å from its middle. The host's other largest moves are Cd by 0.74 Å, Cd by 0.72 Å, Cd by 0.72 Å and Cd by 0.72 Å.", "nearest_atoms_Å": ["As 0.03 1.66 -1.66", "Cd -1.88 0.48 -0.48", "Cd 1.43 3.20 -0.12", "Cd 1.43 0.12 -3.20", "Cd -1.50 3.16 -3.17", "Cd 2.04 -3.70 -0.41", "Cd -2.09 -3.72 3.72", "Cd 2.04 0.41 3.69"]}, "Bader_charges_and_volumes_in_HSE06": "As -0.73 e and 35.2 Å³; the perfect host's Cd +0.63 e and 24.9 Å³; the perfect host's Te -0.63 e and 45.7 Å³", "elastic_dipole_eV": {"HSE06": [4.2, 4.3, 4.3, -0.1, -0.1, 0.1], "DD-r²SCAN": [4.2, 4.3, 4.3, -0.1, -0.1, 0.1], "r²SCAN": [4.1, 4.1, 4.1, -0.1, -0.1, 0.1]}, "relaxation_volume_Å3": {"HSE06": 17.4, "DD-r²SCAN": 16.3, "r²SCAN": 16.3}, "relaxation_volume_with_the_Fermi_level_at_the_conduction_band_Å3": {"HSE06": 31.2, "DD-r²SCAN": 29.7, "r²SCAN": 29.1}, "slopes_of_the_formation_energy": {"meV_per_%_of_biaxial_strain": {"(0 0 1), (0 1 0)": {"HSE06": -30, "DD-r²SCAN": -28, "r²SCAN": -26}, "(1 0 0)": {"HSE06": -32, "DD-r²SCAN": -29, "r²SCAN": -28}}, "meV_per_%_of_strain_under_uniaxial_stress": {"[1 1 0], [1 0 -1]": {"HSE06": -15, "DD-r²SCAN": -14, "r²SCAN": -14}, "[1 -1 0], [0 1 1], [1 0 1]": {"HSE06": -14, "DD-r²SCAN": -13, "r²SCAN": -13}, "[0 1 -1]": {"HSE06": -17, "DD-r²SCAN": -16, "r²SCAN": -15}}}}], "agreement_of_the_methods": "Each of the defect's volumes and slopes has 3 methods. Of the 7 that aren't close to zero, they agree on every sign, and their range is a median 9% of the largest size.", "series_in_HSE06": {"hydrostatic_pressure": {"volume_change_%": [-1.5, 0.0, 1.5], "pressure_GPa": [0.61, 0.0, -0.57], "band_gap_eV": [1.552, 1.501, 1.45], "charge_+1": {"change_in_formation_energy_meV": [62, 0, -67], "the_same_at_the_conduction_band_meV": [113, 0, -118], "mean_distance_from_As_to_its_4_nearest_Cd_Å": [2.573, 2.584, 2.595], "mean_distance_from_an_empty_site_of_Te_to_its_neighbours_Å": [3.521, 3.561, 3.6]}}, "biaxial_strain_on_(0 0 1)_unless_another_is_named": {"strain_%": [-2.0, -1.0, 0.0, 1.0, 2.0], "stress_GPa": [-0.88, -0.43, 0.0, 0.41, 0.79], "volume_change_per_unit_strain": 0.7, "band_gap_eV": [1.487, 1.497, 1.501, 1.427, 1.356], "rise_of_the_valence_top_beyond_its_mean_slope_meV": [56, 27, 0, 48, 92], "what_spin–orbit_coupling_would_add_to_that_rise_meV": [2, 1, 0, -23, -43], "charge_+1": {"plane": ["(0 0 1)", "(0 0 1)", null, "(1 0 0)", "(1 0 0)"], "change_in_formation_energy_meV": [95, 52, 0, 12, 10], "the_same_at_the_conduction_band_meV": [82, 48, 0, -61, -134], "mean_distance_from_As_to_its_4_nearest_Cd_Å": [2.573, 2.579, 2.584, 2.589, 2.593], "mean_distance_from_an_empty_site_of_Te_to_its_neighbours_Å": [3.529, 3.545, 3.561, 3.582, 3.605]}}, "uniaxial_stress_along_[1 1 0]_unless_another_is_named": {"strain_%": [-1.0, 0.0, 1.0], "stress_GPa": [-0.42, 0.0, 0.41], "volume_change_per_unit_strain": 0.35, "band_gap_eV": [1.472, 1.501, 1.464], "rise_of_the_valence_top_beyond_its_mean_slope_meV": [40, 0, 24], "what_spin–orbit_coupling_would_add_to_that_rise_meV": [-18, 0, -5], "charge_+1": {"direction": ["[1 -1 0]", null, "[0 1 -1]"], "change_in_formation_energy_meV": [51, 0, 4], "the_same_at_the_conduction_band_meV": [23, 0, -33], "mean_distance_from_As_to_its_4_nearest_Cd_Å": [2.582, 2.584, 2.585], "mean_distance_from_an_empty_site_of_Te_to_its_neighbours_Å": [3.554, 3.561, 3.573]}}}, "run_times": ["r²SCAN relaxation and search for lower states of the perfect supercell, in the DFT code (256 atoms): 874 s on 32 vCPUs (Intel Xeon).", "r²SCAN relaxation, in the DFT code, 2 runs (255 atoms): 311 to 502 s each on 32 vCPUs (Intel Xeon 6975P-C).", "HSE06 relaxation and search for lower states of the perfect supercell, in the DFT code (256 atoms): 171 s on one H100.", "HSE06 relaxation and search for lower states, in the DFT code (255 atoms): 190 s on one H100.", "HSE06 relaxations and searches for lower states under strain of the perfect supercell, in the DFT code, 5 runs (256 atoms): 313 to 651 s each on one H100.", "HSE06 relaxations and searches for lower states under strain, in the DFT code (255 atoms): 1,526 s on one H100.", "DD-r²SCAN relaxation and search for lower states of the perfect supercell, in the DFT code (256 atoms): 246 s on one H100.", "DD-r²SCAN relaxation and search for lower states, in the DFT code (255 atoms): 326 s on one H100.", "r²SCAN relaxation and search for lower states, in the DFT code (255 atoms): 902 s on 32 vCPUs (AMD EPYC 9755)."]}